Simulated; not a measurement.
{"reaction": "SiHBr3 + SiH4 → SiH2Br2 + SiH3Br", "what": "Exchange of ligands in the gas: Br on Si changes places with H on the Si of SiH4.", "about": "One reaction of two uncharged molecules in the gas. The first is a precursor for atomic layer or chemical vapour deposition, a fragment of one or the product of its earlier exchanges, and the other a co-reactant, etchant, by-product or radical that it may meet. Such reactions run where doses overlap, and are only analogues of those on a surface. The reaction was listed by rule, so the same pair may react faster in another way, and its molecules may never have been made. Each is taken as a monomer, though some, such as BH3 and many of Al's, dimerise. Formulas show which atoms are joined, and no multiple bonds.", "method": {"program": "PySCF 2.15.1, in Gaussian basis sets with density fitting. Elements beyond Kr have scalar-relativistic core potentials, and lighter ones no relativity.", "search": "The learned potential OrbMol-v2 searched each molecule's shapes, conformers and spins. It sought the path from random guesses with the bonds half made, and by drawing the free molecules together, and followed each saddle down on both sides. Isomers of one complex are taken to interconvert freely.", "structures": "The lowest few forms of each molecule and the lowest path's saddles were relaxed in ωB97X-D3(BJ), in def2-TZVP with def2-SVP on C and H. So were that path's intermediates, and the reactants' complex and the deepest one where the potential binds them by over 34 kJ/mol, in one whole spin. That functional also gave the harmonic vibrations (by finite differences), the dipoles, the Mayer bond orders and the Hirshfeld charges, whose free atoms are spherical, spin-restricted Hartree–Fock ones.", "energies": "Single points on those structures in def2-TZVPD, with no counterpoise correction. ωB97M-V is the main method, and each molecule has the spin that is lowest in it. Open shells are unrestricted, and so is a singlet saddle, pair's complex or molecule with a partly filled d shell, where ωB97X-D3(BJ) finds that lower. Those states were tested for stability only in that functional, from which the others start. The d⁰ molecules of Cr, Ru and Os were tested too, unless a doubt says otherwise, but are taken as open shells only where all four functionals prefer that by 8 kJ/mol or more, since exact exchange favours it. Other singlet molecules are restricted and untested. r²SCAN has no exact exchange, and usually puts barriers too low. Spin–orbit coupling is left out, but for the levels of free O, OH and halogen atoms, which are from separate first-order PBE0 runs in our DFT code.", "CCSD(T)": "On restricted Hartree–Fock orbitals with a frozen core, in def2-TZVPP, plus MP2's change on going to def2-QZVPP. It isn't extrapolated to a complete basis. Transition metals' outer s and p shells, and the d shells of Ga to Br and In to I, are correlated in these valence bases with no counterpoise correction, which overbinds their saddles and complexes (by up to 26 kJ/mol, or 39%, in a few tests in MP2).", "thermal_terms": "Ideal gases at 1 bar, of rigid rotors with unscaled harmonic vibrations, each in one conformer. The entropy of modes under about 100 cm⁻¹ is damped by Grimme's formula. All the methods share these terms.", "rates": "Transition-state theory from the free reactants over each saddle, with Eckart's tunnelling. That is in series with their meeting, as hard spheres 5 Å across, and with the products' parting, by detailed balance with such a meeting (or for a single product, with its falling apart at kT/h). They're forward rates, in the limit of high pressure, with any complex in a steady state. An error of 10 kJ/mol changes one eightfold at 300 °C. The shared entropies' error can be tenfold too, and isn't in the spread."}, "known_errors": ["Against measurements on small molecules, ωB97M-V missed three of our five marks. Its reaction enthalpies are off by 7 kJ/mol on average (8%) in 27 cases with no transition metal, which passed, and by 20 (24%) in 14 with one, which missed. Its 16 rates of abstraction are off threefold on average, which passed. Its 12 other rates are off twentyfold, and their changes between like cases by 106%, which missed. The worst are its only two of transition metals: Ti(NMe2)4 with NH3 is ten million times too slow, for no known reason, and Fe(CO)4 with H2, which changes spin, 20,000 times too fast. Its 20 activation energies are off by 7 kJ/mol (42%), which missed. In that order CCSD(T), which lacks that Ti case, is off by 6%, 16%, elevenfold, eightfold and 21%. Four more cases have no calculated rate. Nearly all the rates are of silanes and germanes, and none is of Mo, W, Ru, Rh or Ir, nor of an exchange between centres, a silylation, an addition to an oxo or a transfer of O.", "In 47 random cases with a rate, most of them small, a separate search from other random starts gave one over ten times higher in 1 (2%), by 300,000 times, and over ten times lower in 2.", "DFT refines only the potential's lowest saddle for a stage, unless that fails. "], "molecules": {"SiHBr3": {"spin": "singlet", "reacting_bonds": ["Si–Br 2.19 Å, order 1.22"], "charges_e": ["Si +0.28"], "dipole_D": 0.7, "symmetry_number": 3}, "SiH4": {"spin": "singlet", "reacting_bonds": ["Si–H 1.48 Å, order 0.96"], "charges_e": ["Si +0.29"], "dipole_D": 0.0, "symmetry_number": 12}, "SiH2Br2": {"spin": "singlet", "reacting_bonds": ["Si–H 1.47 Å, order 0.95"], "charges_e": ["Si +0.30"], "dipole_D": 1.16, "symmetry_number": 2}, "SiH3Br": {"spin": "singlet", "reacting_bonds": ["Si–Br 2.21 Å, order 1.13"], "charges_e": ["Si +0.31"], "dipole_D": 1.37, "symmetry_number": 3}}, "reaction_enthalpy_at_298_K_kJ_mol": {"ωB97M-V": 2.1, "PW6B95-D3(BJ)": 2.8, "PBE0-D3(BJ)": 2.3, "r²SCAN-D4": 3.1, "CCSD(T)": 2.0, "range": "1.1 kJ/mol, of values near zero", "signs": "too near zero to tell"}, "of_which_zero_point_kJ_mol": 4.0, "reaction_entropy_at_298_K_J_mol_K": 20.0, "ωB97M-V_reaction_free_energy_at_1_bar_kJ_mol": {"100 °C": -5.5, "200 °C": -7.7, "300 °C": -10.0, "400 °C": -12.3}, "paths": [{"whole_spin": "singlet", "tries": 192, "path": "The lowest found. A lower one may exist.", "stages": [{"saddle_between": "the reactants' complex and the products' complex, by descents in DFT", "imaginary_mode_cm-1": "254i", "enthalpy_over_the_free_reactants_at_298_K_kJ_mol": {"ωB97M-V": 184.4, "PW6B95-D3(BJ)": 171.5, "PBE0-D3(BJ)": 167.1, "r²SCAN-D4": 173.2, "CCSD(T)": 192.1, "range": "25.0 kJ/mol, 14% of their mean size", "signs": "agree"}, "of_which_zero_point_kJ_mol": 5.2, "entropy_at_298_K_J_mol_K": -130.4, "parting": ["Si–Br 2.56 Å, order 0.61", "Si–H 1.66 Å, order 0.41"], "forming": ["Si–H 1.57 Å, order 0.52", "Si–Br 2.61 Å, order 0.53"], "other_bonds_between_the_two": ["Si–Si 2.93 Å, order 0.20"], "charge_on_the_first_reactants_atoms_e": -0.11, "structure_Å": "Br 0.00 0.00 0.00; Si 0.29 2.55 0.03; H 1.28 2.29 1.07; Br 0.98 4.59 -0.64; Br -1.80 2.90 0.58; Si -0.33 1.00 -2.39; H 0.43 2.17 -1.49; H 0.38 -0.20 -2.86; H -1.78 0.95 -2.15; H -0.11 2.04 -3.44"}]}], "rates": {"°C": [100, 200, 300, 400], "log10_rate_constant_cm3_per_molecule_and_s": {"ωB97M-V": [-39.1, -33.5, -29.9, -27.3], "PW6B95-D3(BJ)": [-37.3, -32.1, -28.7, -26.3], "PBE0-D3(BJ)": [-36.7, -31.6, -28.3, -25.9], "r²SCAN-D4": [-37.5, -32.3, -28.9, -26.4], "CCSD(T)": [-40.2, -34.4, -30.6, -27.9], "range": [3.5, 2.8, 2.3, 2.0]}, "ωB97M-V_log10_chance_per_collision": [-29.7, -24.2, -20.6, -18.0], "ωB97M-V_limited_at_300_°C_by": "a saddle", "ωB97M-V_tunnelling_factor_at_the_highest_saddle": [1.0, 1.0, 1.0, 1.0]}, "run_times": ["search over shapes, conformers and spins, with the learned potential OrbMol-v2, 4 runs (5 atoms): 11 to 17 s each on 4 vCPUs (AMD EPYC, Intel Xeon).", "ωB97X-D3(BJ) relaxations and vibrations, and single points in four functionals, in PySCF (5 atoms): 151 s on 8 vCPUs (Intel Xeon).", "ωB97X-D3(BJ) relaxations and vibrations, and single points in four functionals, in PySCF, 3 runs (5 atoms): 24 to 232 s each on 4 vCPUs (AMD EPYC, Intel Xeon).", "search for a reaction's path, with the learned potential OrbMol-v2, 2 runs (10 atoms): 164 to 277 s each on 16 vCPUs (AMD EPYC).", "ωB97X-D3(BJ) saddle search and vibrations, and single points in four functionals, in PySCF (10 atoms): 2,786 s on 8 vCPUs (AMD EPYC).", "CCSD(T) in a triple-zeta basis, and MP2 in that and a quadruple-zeta one, in PySCF (10 atoms): 1,438 s on 16 vCPUs (AMD EPYC).", "CCSD(T) in a triple-zeta basis, and MP2 in that and a quadruple-zeta one, in PySCF, 2 runs (5 atoms): 115 to 291 s each on 8 vCPUs (AMD EPYC).", "CCSD(T) in a triple-zeta basis, and MP2 in that and a quadruple-zeta one, in PySCF, 2 runs (5 atoms): 31 to 38 s each on 4 vCPUs (AMD EPYC)."]}